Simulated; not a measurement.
{"formula": "Y3Bi2Se", "space_group": "Immm", "property": "orbital make-up of the electronic states", "method": {"name": "r²SCAN+rVV10, with Löwdin's projections of the states", "program": "our DFT code", "known_error": "In our tests on 61 crystals, our DFT code and VASP agreed within 0.05 eV on a centre and 1 point on a share nine times in ten, but another choice of orbitals often changes a share by 10 to 60% of itself, and typically moves a centre by 0.1 eV, or by 0.3 for an early metal's d and 0.7 for a metal's p."}, "notes": ["Our DFT code projects the states on free atoms' orbitals, made orthogonal by Löwdin's method, and our own script averages over energy, so counts and shares are approximate.", "A shell's centre is the mean energy of the middle 80% of its filled states, over all its element's atoms, and its marks are the means around their 10% and 90% points. Its count includes its share of the bonds, so a formally empty shell has one too.", "Energies are from the Fermi level, and states are counted down to −17 eV. A shell may have gaps between its marks, so its centre is a mean and needn't be a level. Weight in a distant band can pull a mark far out, and the centre too.", "Densities of states are of both spins, and are converged to about 5%, except beside narrow peaks and in dips. Those at the Fermi level are averaged over about 0.1 eV, so beside a steep edge they take in its tail.", "The rest of the states lies in shells that aren't named, such as most elements' outer s, or in no orbital, as between the atoms. Most metals' empty p shells aren't projected on, so their neighbours' counts and shares take in part of that weight.", "The d shell of Y is wide enough to take in part of the neighbours' states, so its weight in the filled states and at the Fermi level can be too high.", "These states are calculated without spin–orbit coupling, which would split Bi 6p and Se 4p."], "structure": {"cell": {"a": 4.322, "b": 6.14, "c": 12.958}, "sites": [["Y", "2a", 0, 0, 0], ["Y", "4i", 0, 0, 0.3431], ["Bi", "4j", 0.5, 0, 0.17], ["Se", "2d", 0.5, 0, 0.5]], "relaxed_in": "r²SCAN+rVV10", "starting_structure": "a guess, made by putting other elements into a known structure and scaling its cell"}, "values": {"filled_shells": {"Y 4d": {"electrons_per_atom": 2.0, "centre_eV": null, "lower_mark_eV": null, "upper_mark_eV": -0.7}, "Bi 6s": {"electrons_per_atom": 1.6, "centre_eV": -11.5, "lower_mark_eV": -11.9, "upper_mark_eV": -10.9}, "Bi 6p": {"electrons_per_atom": 3.9, "centre_eV": -2.92, "lower_mark_eV": -4.4, "upper_mark_eV": -1.8}, "Se 4p": {"electrons_per_atom": 4.7, "centre_eV": -4.9, "lower_mark_eV": -5.5, "upper_mark_eV": -3.5}}, "states_at_the_fermi_level_per_eV_per_atom": 0.33, "mean_states_per_eV_per_atom_in_ranges_from_the_fermi_level": {"−1.5 to 0 eV": 0.15, "−0.3 to 0 eV": 0.26, "0 to 0.3 eV": 0.37, "0 to 1.5 eV": 0.63}, "shares_at_the_fermi_level_percent": {"Y 4d": 82, "Bi 6p": 10, "Se 4p": 2, "the rest": 6}, "states_at_the_fermi_level_per_eV_per_atom_of_its_element": {"Y 4d": 0.53, "Bi 6s": 0.004, "Bi 6p": 0.099, "Se 4p": 0.045}}, "ground_state": {"method": "r²SCAN+rVV10", "program": "our DFT code", "energy_above_hull_meV_per_atom": 19, "magnetic_order": "none"}, "notes_on_the_results": {"notes": ["Part of Y 4d lies far down, among the s bands, which pull its lower mark down to −8.9 eV, and can pull its centre too, which comes out at −3.23 eV, so neither is given as a value.", "Within 1.5 eV of the Fermi level the density of states, per eV and atom and averaged over about 0.1 eV, is highest (1.11) at the upper end of that range. Within 1.5 eV of the Fermi level it is lowest (0.081) at −1.10 eV."]}, "run_times": {"this_property": ["Our DFT code, r²SCAN+rVV10 single point with density of states (6 atoms, 9×9×9 k-mesh, 16×16×16 k-mesh for the density of states): 55 s on 16 vCPUs (Intel Xeon)."]}}